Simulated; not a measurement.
{"title": "Sb dissolved in V₂AlC", "series": ["Guests in V₂AlC, between the sites", "Guests in V₂AlC, on the Al site", "Guests in V₂AlC, on the C site", "Guests in V₂AlC, on the V site", "Sb in conducting carbides, between the sites", "Sb in conducting carbides, on a metal's site", "Sb in conducting carbides, on a non-metal's site"], "method": "Plane-wave PAW DFT in our DFT code, in a neutral periodic cell of the ideal crystal, of fixed size, at 0 K, with no zero-point energy or spin–orbit coupling. The learned potential PET-OMat-S 1.0 proposed starting structures, and gives none of the values. r²SCAN relaxed them with quicker settings: a 2×2×2 k-mesh, a smearing of 0.2 eV, coarser grids, larger cores for a host's late metals, and plane waves that fade out around 390 eV. r²SCAN's energies are single points at those structures, on a 6×6×5 mesh (interpolated from a coarser one) with that cutoff at 390 eV and a search for lower electronic and magnetic states, and are extrapolated from a smearing of 0.1 eV to none. PBEsol, RPBE and optB86b-vdW gave single points on the coarse mesh, with spin only where r²SCAN has moments and with those structures stretched to each one's own lattice, and take r²SCAN's correction for the mesh.", "definitions": "A solution energy is that of putting one guest atom in the crystal, and is positive where that costs energy. The guest comes from rhombohedral Sb. A removed host atom joins its own pure element (body-centred cubic V; face-centred cubic Al; diamond), so energies for different sites aren't for one equilibrium. A relaxation volume is by how much the defect would swell the crystal at a fixed shape (which the bulk modulus also assumes), from the cell's pressure. The strain energy is roughly what that swelling would take off the solution energy, and hasn't been taken off.", "known_errors": "These solution energies haven't been checked against measurements. In tests, a final mesh 1.6 times as dense moved 9 solution energies by 0.03 eV on average (0.9% of their size, and 0.06 eV at most). Cells of twice the size moved 15 solution energies by 0.05 eV on average (1.4% of their size, and 0.19 eV at most). VASP in our DFT code's place moved 9 solution energies by 0.01 eV on average (0.3% of their size, and 0.03 eV at most).", "host": {"name": "V₂AlC", "structure": "layered MAX phase", "space_group": "P6_3/mmc (194)", "r²SCAN lattice constants, Å": [2.886, 2.886, 13.119], "r²SCAN bulk modulus, GPa": 185, "supercell": "128 sites, at least 11.54 Å from their images", "formation energy, eV per atom": {"r²SCAN": -0.62, "PBEsol": -0.58, "RPBE": -0.56, "optB86b-vdW": -0.57}}, "sites": {"on the V site": {"solution energy, eV": {"against pure V": {"r²SCAN": 5.43, "PBEsol": 5.16, "RPBE": 5.17, "optB86b-vdW": 5.18}}, "agreement": "r²SCAN, PBEsol, RPBE and optB86b-vdW put it from 5.16 to 5.43 eV, a spread of 5% of r²SCAN's value.", "in r²SCAN": {"guest's nearest atoms' distances, Å": {"C": [2.44, 2.44, 2.45], "Al": [2.65, 2.65, 2.65], "V": [2.91, 2.91, 2.91, 2.91, 2.91, 2.91]}, "guest's moment, μB": 0.0, "relaxation volume, Å³": 9.7, "those distances in the perfect crystal, Å": {"C": [2.01, 2.01, 2.01]}, "guest's distance from the site, Å": 0.52, "largest move of a host atom, Å": 0.33, "strain energy of the fixed cell, eV": 0.04, "atoms around the guest (x y z from it, Å)": "C -1.47 0.85 -1.75; C 0.00 -1.70 -1.75; C 1.48 0.85 -1.75; Al -1.69 -0.98 1.79; Al 1.69 -0.98 1.79; Al 0.00 1.95 1.79; V -2.85 0.01 -0.55; V -1.41 -2.48 -0.55; V -1.44 2.46 -0.55; V 1.41 -2.48 -0.55; V 1.44 2.46 -0.56; V 2.85 0.02 -0.56; V -1.44 -0.83 -2.82; V 0.00 1.66 -2.82; V 1.44 -0.83 -2.82"}}, "on the Al site": {"solution energy, eV": {"against pure Al": {"r²SCAN": 0.83, "PBEsol": 0.54, "RPBE": 0.78, "optB86b-vdW": 0.67}}, "agreement": "r²SCAN, PBEsol, RPBE and optB86b-vdW put it from 0.54 to 0.83 eV, a spread of 35% of r²SCAN's value.", "in r²SCAN": {"guest's nearest atoms' distances, Å": {"V": [2.73, 2.73, 2.74, 2.74, 2.74, 2.74], "Al": [2.98, 2.98, 2.99, 2.99, 2.99, 2.99]}, "guest's moment, μB": 0.0, "relaxation volume, Å³": 5.1, "those distances in the perfect crystal, Å": {"V": [2.72, 2.72, 2.72, 2.72, 2.72, 2.72], "Al": [2.89, 2.89, 2.89, 2.89, 2.89, 2.89]}, "guest's distance from the site, Å": 0.0, "largest move of a host atom, Å": 0.1, "strain energy of the fixed cell, eV": 0.01, "atoms around the guest (x y z from it, Å)": "V 0.00 -1.68 -2.16; V -1.45 0.84 -2.16; V 0.00 -1.68 2.16; V 1.45 0.84 2.16; V -1.45 0.84 2.16; V 1.46 0.84 -2.16; Al -1.50 -2.58 0.00; Al -2.98 -0.01 0.00; Al -1.48 2.59 0.00; Al 1.51 -2.58 0.00; Al 2.99 -0.01 0.00; Al 1.49 2.59 0.00"}}, "on the C site": {"solution energy, eV": {"against pure C": {"r²SCAN": 8.76, "PBEsol": 8.28, "RPBE": 8.16, "optB86b-vdW": 8.2}}, "agreement": "r²SCAN, PBEsol, RPBE and optB86b-vdW put it from 8.16 to 8.76 eV, a spread of 7% of r²SCAN's value.", "in r²SCAN": {"guest's nearest atoms' distances, Å": {"V": [2.37, 2.37, 2.37, 2.37, 2.37, 2.37], "C": [2.92, 2.93, 2.93, 2.93, 2.93, 2.93]}, "guest's moment, μB": 0.0, "relaxation volume, Å³": 25.2, "those distances in the perfect crystal, Å": {"V": [2.01, 2.01, 2.01, 2.01, 2.01, 2.01]}, "guest's distance from the site, Å": 0.0, "largest move of a host atom, Å": 0.36, "strain energy of the fixed cell, eV": 0.24, "atoms around the guest (x y z from it, Å)": "V -1.71 -0.99 1.31; V 1.71 0.99 -1.31; V 1.71 -0.98 1.31; V 0.01 1.97 1.31; V -0.01 -1.97 -1.31; V -1.71 0.98 -1.31; C 1.46 -2.53 0.00; C -1.46 2.53 0.00; C -1.46 -2.53 0.00; C -2.93 0.00 0.00; C 2.93 0.00 0.00; C 1.46 2.54 0.00"}}, "added, as an interstitial": {"solution energy, eV": {"r²SCAN": 4.49, "PBEsol": 4.17, "RPBE": 4.21, "optB86b-vdW": 4.1}, "agreement": "r²SCAN, PBEsol, RPBE and optB86b-vdW put it from 4.10 to 4.49 eV, a spread of 9% of r²SCAN's value.", "in r²SCAN": {"form": "The guest is on a site of Al, 0.02 Å from its centre. An atom of Al (3.2 Å from the guest) lies off the sites, 2.26 Å from an atom of Al.", "guest's nearest atoms' distances, Å": {"V": [2.71, 2.71, 2.75, 2.75, 2.75, 2.75], "Al": [2.96, 2.96, 3.01, 3.01, 3.22, 3.23, 3.25]}, "guest's moment, μB": 0.0, "relaxation volume, Å³": 20.9, "atoms around the guest (x y z from it, Å)": "V 0.00 -1.66 2.14; V 0.00 -1.66 -2.14; V -1.46 0.86 -2.16; V -1.46 0.86 2.16; V 1.46 0.86 2.16; V 1.46 0.86 -2.16; Al 1.46 2.57 0.00; Al -1.46 2.57 0.00; Al 3.01 0.03 0.00; Al -3.01 0.04 0.00; Al 0.00 -3.22 0.00; Al -2.12 -2.44 0.00; Al 2.14 -2.45 0.00", "strain energy of the fixed cell, eV": 0.17}}}, "run_times": ["r²SCAN relaxation of the perfect supercell, in our DFT code (128 atoms): 65 s on 16 vCPUs (AMD EPYC).", "r²SCAN single points at the full cutoff, on the fine mesh with a search for lower electronic states, and on the coarse mesh, in our DFT code (128 atoms): 1,558 s on 16 vCPUs (AMD EPYC).", "single points in PBEsol, RPBE, optB86b-vdW, in our DFT code (128 atoms): 207 s on 8 vCPUs (AMD EPYC).", "relaxations of a reference crystal or molecule in each functional, in our DFT code, 10 runs (1 to 8 atoms): 4 to 56 s each on 8 vCPUs (AMD EPYC, Intel Xeon).", "a search for single sites' forms with the learned potential PET-OMat-S 1.0, which only proposes structures, 3 runs (128 atoms): 65 to 87 s each on 4 vCPUs (AMD EPYC, Intel Xeon).", "r²SCAN relaxations of one site, in our DFT code, 3 runs (128 atoms): 84 to 243 s each on 8 vCPUs (AMD EPYC 9755).", "r²SCAN single points at the full cutoff, on the fine mesh with a search for lower electronic states, and on the coarse mesh, in our DFT code, 9 runs (128 to 129 atoms): 51 to 76 s each on one H100.", "single points in PBEsol, RPBE, optB86b-vdW, in our DFT code, 4 runs (128 to 129 atoms): 11 to 48 s each on one H100.", "a search for forms and paths with the learned potential PET-OMat-S 1.0, which only proposes structures (129 atoms): 2,306 s on 8 vCPUs (AMD EPYC).", "a stretch of the search for the lowest path, which is many r²SCAN relaxations and elastic bands, in our DFT code (129 atoms): 402 s on one H100."]}